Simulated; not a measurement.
{"series": "Adsorption of SiMe3(NMe2) on hydroxylated HfO₂, beyond DFT", "what_changes": "its form and face", "about": "These values are gathered from the members' own records, and the series may have further members that aren't given here. A pair of members is compared in the methods that have both. The methods disagree on it if two put it in opposite orders, each by more than any stated margin, and it's otherwise too close to tell if one is within that margin. Signs are counted likewise. A percentage is null where the mean size is within the margin. Agreement between methods doesn't show that they're right.", "quantities": [{"quantity": "adsorption energy, in eV", "methods_and_checks": ["Plane-wave PAW DFT, with one adsorbate in a periodic slab's cell. A learned potential proposed the poses, r²SCAN+rVV10 relaxed the best, and the other functionals took its lowest structure, which they relaxed again on metals and left as it was elsewhere, so another form may be lower in them. Each value is for the lowest structure found in which the adsorbate stays whole, counted from the clean slab and the free adsorbate, and is negative for binding. A member that reacted in every start, or in effect in its lowest structure, is missing. Reactions weren't searched for and no barrier was calculated, so a member with no remark on a lower product may be only metastable too. Members can also differ in their cell, as each one's coverage shows, and unlike surfaces in their slab's thickness and in how fully they're ended. The methods beyond DFT are single points on r²SCAN+rVV10's structures. The RPA takes the whole slab and PBEsol's orbitals, and rSE adds renormalised single excitations. A CCSD(T)-corrected value is RPA+rSE's on the slab, or failing that r²SCAN+rVV10's, plus CCSD(T)'s difference from it on a capped cluster."], "members": [{"member": "hydroxylated monoclinic HfO₂(-111), with 2.3 terminal OH and 2.3 bridging OH per nm²", "note": "0.8 per nm²; N bonded to the surface's Hf at 2.52 Å; in r²SCAN+rVV10 its class is unchecked against measurements; in RPA+rSE its class is unchecked against measurements", "RPA+rSE": -1.3, "RPA": -0.99, "r²SCAN+rVV10": -1.25, "rev-vdW-DF2": -0.98, "RPBE-D3": -1.08, "HSE06-D3": -1.32, "ωB97M-V": -1.33}, {"member": "hydroxylated monoclinic HfO₂(001), with 7.6 bridging OH per nm²", "note": "0.9 per nm²; H partly bonded to the surface's Hf at 2.68 Å, hydrogen-bonded; in r²SCAN+rVV10 its class is unchecked against measurements; in RPA+rSE its class is unchecked against measurements", "RPA+rSE": -0.93, "RPA": -0.7, "r²SCAN+rVV10": -0.98, "rev-vdW-DF2": -0.85, "RPBE-D3": -0.92, "HSE06-D3": -1.08, "ωB97M-V": -0.97}, {"member": "amorphous HfO₂ with 6.7 OH per nm²", "note": "0.8 per nm²; N bonded to the surface's Hf at 2.67 Å, reaching below the outermost atoms; in r²SCAN+rVV10 its class is unchecked against measurements; in RPA+rSE its class is unchecked against measurements", "RPA+rSE": -1.21, "RPA": -0.89, "r²SCAN+rVV10": -1.18, "rev-vdW-DF2": -0.92, "RPBE-D3": -1.08, "HSE06-D3": -1.29, "ωB97M-V": -1.32}], "agreement": {"margin": 0.05, "all methods": {"on_each_member's_sign": {"agree": 3, "disagree": 0}, "on_each_pair's_order": {"agree": 2, "disagree": 0, "too_close_to_tell": 1}}, "RPA against RPA+rSE": {"on_each_member's_sign": {"agree": 3, "disagree": 0}, "on_each_pair's_order": {"agree": 3, "disagree": 0}, "mean_difference": 0.287, "mean_absolute_difference_as_percent_of_the_mean_size": 25.0, "mean_absolute_difference_in_changes_between_members_as_percent_of_their_mean_size": 24.3}, "r²SCAN+rVV10 against RPA+rSE": {"on_each_member's_sign": {"agree": 3, "disagree": 0}, "on_each_pair's_order": {"agree": 3, "disagree": 0}, "mean_difference": 0.01, "mean_absolute_difference_as_percent_of_the_mean_size": 3.8, "mean_absolute_difference_in_changes_between_members_as_percent_of_their_mean_size": 27.0}, "rev-vdW-DF2 against RPA+rSE": {"on_each_member's_sign": {"agree": 3, "disagree": 0}, "on_each_pair's_order": {"agree": 3, "disagree": 0}, "mean_difference": 0.23, "mean_absolute_difference_as_percent_of_the_mean_size": 20.1, "mean_absolute_difference_in_changes_between_members_as_percent_of_their_mean_size": 64.9}, "RPBE-D3 against RPA+rSE": {"on_each_member's_sign": {"agree": 3, "disagree": 0}, "on_each_pair's_order": {"agree": 2, "disagree": 0, "too_close_to_tell": 1}, "mean_difference": 0.12, "mean_absolute_difference_as_percent_of_the_mean_size": 10.5, "mean_absolute_difference_in_changes_between_members_as_percent_of_their_mean_size": 56.8}, "HSE06-D3 against RPA+rSE": {"on_each_member's_sign": {"agree": 3, "disagree": 0}, "on_each_pair's_order": {"agree": 2, "disagree": 0, "too_close_to_tell": 1}, "mean_difference": -0.0833, "mean_absolute_difference_as_percent_of_the_mean_size": 7.3, "mean_absolute_difference_in_changes_between_members_as_percent_of_their_mean_size": 35.1}, "ωB97M-V against RPA+rSE": {"on_each_member's_sign": {"agree": 3, "disagree": 0}, "on_each_pair's_order": {"agree": 2, "disagree": 0, "too_close_to_tell": 1}, "mean_difference": -0.06, "mean_absolute_difference_as_percent_of_the_mean_size": 5.2, "mean_absolute_difference_in_changes_between_members_as_percent_of_their_mean_size": 21.6}}}]}